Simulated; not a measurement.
{"material": "Cmcm Ta₃N₅(001) on R3m KBrO₃(11-20)", "family": "junctions of semiconductors and insulators", "design": {"substrate": "KBrO3", "film": "Ta3N5", "fit": 1}, "method": "One abrupt interface between two stoichiometric slabs in vacuum, at 0 K, with the film strained to the substrate. Indices are on the axes of each space group's standard setting. Each crystal was relaxed beforehand in r²SCAN+rVV10 in VASP. The learned potential PET-MAD ranked its faces and endings, and with D3 chose the arrangement, and but for magnetic metals and some other magnets set the film's thinning and inner displacements and each slab's far face, which DFT holds as they are. r²SCAN+rVV10 in our DFT code (PAW, 480 eV, dipole correction) relaxed up to 6 Å on each side of the interface, and the same atoms of each slab alone, for up to three pairs of endings. The values are those of the pair with the highest work of separation less the cost of its two cuts, which is the potential's less what the bare slabs gain in DFT. Band edges are those of the unstrained bulk crystals in HSE06, plus any spin–orbit shift from r²SCAN in VASP, lined up by the atoms' potentials in each slab's middle, and followed to the interface along any field there.", "check_against_measurements": {"summary": "The valence offsets were compared with published measurements on 103 pairs, whatever face was measured, and the conduction offsets on 40, many of them derived from measured gaps. They were 0.91 and 0.93 eV off (root mean square). Half of the valence offsets were within 0.38 eV, but 19 missed by over 1 eV, and the worst by 3.9 eV. Sorted afterwards, those with a face that is said to be made neutral by a partly filled plane, or with a warning of a field, did no better than predicting no change, and those with a gap of over 6 eV were about 1.2 eV off. The work and the dipole are unchecked. About a fifth of the library was added after this comparison: most of its magnets, ordered alloys and semimetals, every crystal of over 24 atoms, and those with Pr, Nd or a noble gas.", "properties": {"valence offset": {"bar": "missed, with a mean error in a change of 0.92 eV, against a bar of 0.35 and 1.76 for predicting no change", "least_change_taken_as_resolved": "0.95 eV"}, "conduction offset": {"bar": "missed, with a mean error in a change of 0.70 eV, against a bar of 0.35 and 1.42 for predicting no change", "least_change_taken_as_resolved": "0.95 eV"}}}, "known_limit": "Our DFT code often warns that a k-mesh, which is shifted off Γ, lacks the crystal's symmetry. For 107 bulk crystals with that warning, the HSE06 gaps were within 0.1 eV of VASP's. Its effect on the slabs is untested.", "warnings": ["Nothing tests how far the two crystals would react in time, or whether this interface could be grown. Other faces, endings or oxygen contents can give very different values."], "caution": "Some of these results are doubtful; see the notes after them.", "substrate": {"formula": "KBrO3", "space_group": "R3m", "lattice_lengths_A": [5.903, 5.903, 7.981], "face": "(11-20)", "cells_in_the_ending": 1, "outer_planes_before_relaxing": "O, KBrO at 1.3 Å, O at 2.6 Å, O at 3.0 Å", "on_the_relaxed_bare_face": "each element's outermost atom lies at a depth of 0.0 Å for O, 0.9 Å for Br and 1.2 Å for K", "hse06_gap_eV": 4.78, "r2scan_rvv10_gap_without_spin_orbit_coupling_eV": 3.89, "spin_orbit_coupling_included": true, "bare_ionisation_energy_eV": 7.2, "bare_electron_affinity_eV": 2.41}, "film": {"formula": "Ta3N5", "space_group": "Cmcm", "lattice_lengths_A": [3.874, 10.24, 10.272], "face": "(001)", "cells_in_the_ending": 1, "outer_planes_before_relaxing": "TaN, N at 0.6 Å, TaN at 2.0 Å", "on_the_relaxed_bare_face": "each element's outermost atom lies at a depth of 0.0 Å for N and 0.2 Å for Ta", "note": "The lattice lengths are the unstrained crystal's, and the bare levels the strained film's.", "hse06_gap_eV": 2.24, "r2scan_rvv10_gap_without_spin_orbit_coupling_eV": 1.58, "spin_orbit_coupling_included": true, "bare_ionisation_energy_eV": 5.24, "bare_electron_affinity_eV": 3.01}, "fit": "4 cells of Ta₃N₅(001) on 3 of KBrO₃(11-20), with [100] along [0001], in 81.6 Å² and 265 atoms; the film is strained by +3.0% and −0.1% in the plane and −0.9% along its normal", "values": {"valence_offset_eV": 1.83, "conduction_offset_eV": -0.72, "work_of_separation_J_per_m2": 1.15, "shortest_distance_across_A": 1.8, "interface_dipole_eV": -0.13, "alignment": "straddling (type I), with the lower conduction edge in Ta₃N₅ and the higher valence edge in Ta₃N₅"}, "standard_errors": {}, "definitions": {"valence_offset_eV": "The film's valence edge less the substrate's.", "conduction_offset_eV": "The film's conduction edge less the substrate's.", "work_of_separation_J_per_m2": "The energy to part the interface into two relaxed slabs, with the film still strained.", "shortest_distance_across_A": "The shortest distance between an atom of the substrate and one of the film.", "interface_dipole_eV": "How far joining raises the film's levels against the substrate's, from where a common vacuum level puts them."}, "search": ["the learned potential PET-MAD, with D3's dispersion, relaxed 32 placings, and has a work of separation of 1.40 J/m² for this one", "KBrO₃ ends, before relaxing and in one cell of its face, in O, KBrO at 1.3 Å, O at 2.6 Å, O at 3.0 Å", "Ta₃N₅ ends, before relaxing and in one cell of its face, in TaN, N at 0.6 Å, TaN at 2.0 Å"], "other_endings": [], "bonding": "shortest distance across 1.80 Å (Ta–O, the film's atom first); contacts within 1.17 times their covalent radii and 0.7 Å of both atoms' shortest: Ta–O 4.9 per nm² at 1.80–2.16 Å, N–K 1.2 per nm² at 3.09 Å", "structure": {"cell_A": [[4.911, 6.291, 0.0], [-8.06, 6.291, 0.0], [0.0, 0.0, 60.48]], "symbols": "O K Br O O O K Br O O O K Br O O O K Br O O O K Br O O O K Br O O O K Br O O O K Br O O O K Br O O O K Br O O O K Br O O O K Br O O O K Br O O O K Br O O O K Br O O O K Br O O O K Br O O O K Br O O O K Br O O O K Br O O O K Br O O Ta N N Ta N N N Ta Ta N N Ta N N N Ta Ta N N Ta N N N Ta Ta N N Ta N N N Ta Ta N N Ta N N N Ta Ta N N Ta N N N Ta Ta N N Ta N N N Ta Ta N N Ta N N N Ta Ta N N Ta N N N Ta Ta N N Ta N N N Ta Ta N N Ta N N N Ta Ta N N Ta N N N Ta Ta N N Ta N N N Ta Ta N N Ta N N N Ta Ta N N Ta N N N Ta Ta N N Ta N N N Ta Ta N N Ta N N N Ta Ta N N Ta N N N Ta Ta N N Ta N N N Ta Ta N N Ta N N N Ta", "substrate_atoms": 105, "positions_from_the_learned_potential_A": [[-5.92, 4.87, 7.3], [-3.81, 6.28, 8.48], [-1.19, 9.76, 8.18], [0.33, 9.09, 8.3], [-1.51, 10.34, 9.71], [-1.74, 7.3, 10.01], [0.77, 9.3, 11.28], [-5.93, 6.27, 11.32], [-4.31, 5.88, 11.32], [-1.77, 7.27, 12.64], [-1.48, 10.42, 12.96], [-3.85, 6.15, 14.28], [-1.31, 9.4, 14.28], [0.32, 9.02, 14.28], [-1.48, 10.42, 15.59], [-1.77, 7.27, 15.91], [0.77, 9.29, 17.23], [-5.93, 6.25, 17.23], [-4.3, 5.87, 17.23], [-1.77, 7.27, 18.54], [-1.48, 10.42, 18.86], [-3.85, 6.15, 20.18], [-1.31, 9.4, 20.18], [0.32, 9.02, 20.18], [-1.48, 10.42, 21.5], [-1.77, 7.27, 21.82], [0.76, 9.34, 23.05], [-5.91, 6.34, 23.19], [-4.31, 5.83, 23.15], [-1.72, 7.33, 24.44], [-2.02, 10.37, 25.12], [-3.71, 6.38, 26.09], [-1.18, 9.92, 26.46], [0.34, 9.58, 25.92], [-5.86, 5.23, 27.18], [2.73, 4.87, 7.3], [4.84, 6.28, 8.48], [2.55, 3.47, 8.18], [-4.0, 9.09, 8.3], [2.23, 4.04, 9.71], [-6.07, 7.3, 10.01], [-3.56, 9.3, 11.28], [2.72, 6.27, 11.32], [4.34, 5.88, 11.32], [-6.1, 7.27, 12.64], [2.26, 4.13, 12.96], [-3.26, 12.44, 14.28], [-5.64, 9.4, 14.28], [-4.01, 9.02, 14.28], [2.26, 4.13, 15.59], [-6.1, 7.27, 15.91], [-3.56, 9.29, 17.23], [2.72, 6.25, 17.23], [4.35, 5.87, 17.23], [-6.1, 7.27, 18.54], [2.26, 4.13, 18.86], [-3.26, 12.44, 20.18], [-5.64, 9.4, 20.18], [-4.01, 9.02, 20.18], [2.26, 4.13, 21.5], [-6.1, 7.27, 21.82], [-3.66, 9.35, 23.17], [2.7, 6.35, 23.19], [4.34, 6.06, 23.3], [-5.89, 7.45, 24.43], [2.63, 4.23, 25.35], [4.53, 6.27, 26.25], [2.73, 3.79, 27.01], [-3.92, 8.9, 27.15], [2.13, 6.95, 27.36], [-1.59, 4.87, 7.3], [0.51, 6.28, 8.48], [-1.78, 3.47, 8.18], [-0.26, 2.8, 8.3], [-2.09, 4.04, 9.71], [2.58, 7.3, 10.01], [0.18, 3.01, 11.28], [-1.6, 6.27, 11.32], [0.02, 5.88, 11.32], [2.55, 7.27, 12.64], [-2.07, 4.13, 12.96], [0.47, 6.15, 14.28], [-1.9, 3.1, 14.28], [-0.27, 2.72, 14.28], [-2.07, 4.13, 15.59], [2.55, 7.27, 15.91], [0.18, 3.0, 17.23], [-1.61, 6.25, 17.23], [0.02, 5.87, 17.23], [2.55, 7.27, 18.54], [-2.07, 4.13, 18.86], [0.47, 6.15, 20.18], [-1.9, 3.1, 20.18], [-0.27, 2.72, 20.18], [-2.07, 4.13, 21.5], [2.55, 7.27, 21.82], [0.26, 2.99, 23.05], [-1.62, 6.27, 23.13], [-0.01, 5.84, 23.11], [2.39, 7.44, 24.41], [-2.04, 4.08, 24.76], [0.39, 6.16, 25.84], [-1.68, 3.14, 26.06], [-0.19, 2.54, 25.76], [-1.28, 4.4, 27.19], [1.77, 7.06, 52.96], [-1.51, 2.02, 53.18], [-7.32, 6.57, 52.5], [-0.54, 1.28, 51.42], [2.61, 6.41, 51.3], [-7.46, 6.66, 49.93], [-1.51, 2.03, 49.53], [1.71, 7.1, 49.35], [-0.11, 0.93, 48.12], [3.12, 6.0, 48.0], [1.02, 7.67, 47.53], [2.22, 6.69, 46.2], [-0.96, 1.6, 46.2], [1.02, 7.68, 44.87], [3.12, 6.0, 44.4], [-0.12, 0.93, 44.27], [1.71, 7.11, 43.03], [-1.53, 2.05, 42.9], [-7.49, 6.65, 42.44], [-0.62, 1.36, 41.11], [2.56, 6.45, 41.11], [-7.48, 6.67, 39.78], [-1.53, 2.05, 39.31], [1.7, 7.11, 39.19], [-0.11, 0.93, 37.94], [3.12, 6.0, 37.82], [1.02, 7.67, 37.35], [2.22, 6.69, 36.02], [-0.96, 1.6, 36.02], [1.02, 7.68, 34.69], [3.12, 6.0, 34.22], [-0.12, 0.93, 34.09], [1.72, 7.11, 32.83], [-1.52, 2.04, 32.76], [-7.46, 6.68, 32.29], [-0.62, 1.35, 30.79], [2.59, 6.45, 30.93], [-7.49, 6.69, 29.57], [-1.64, 2.23, 29.3], [1.69, 7.18, 29.11], [-3.49, 8.63, 52.96], [-1.85, 9.89, 53.18], [0.39, 8.14, 52.5], [-0.89, 9.14, 51.42], [-2.64, 7.98, 51.3], [0.26, 8.24, 49.93], [-1.86, 9.89, 49.53], [-3.55, 8.68, 49.35], [-0.46, 8.8, 48.12], [-2.13, 7.57, 48.0], [-4.24, 9.25, 47.53], [-3.04, 8.26, 46.2], [-1.31, 9.46, 46.2], [-4.24, 9.25, 44.87], [-2.13, 7.57, 44.4], [-0.46, 8.79, 44.27], [-3.55, 8.68, 43.03], [-1.88, 9.91, 42.9], [0.23, 8.23, 42.44], [-0.97, 9.22, 41.11], [-2.7, 8.02, 41.11], [0.24, 8.24, 39.78], [-1.88, 9.91, 39.31], [-3.55, 8.68, 39.19], [-0.46, 8.8, 37.94], [-2.13, 7.57, 37.82], [-4.24, 9.25, 37.35], [-3.04, 8.26, 36.02], [-1.31, 9.46, 36.02], [-4.24, 9.25, 34.69], [-2.13, 7.57, 34.22], [-0.46, 8.79, 34.09], [-3.54, 8.71, 32.84], [-1.88, 9.9, 32.78], [0.25, 8.25, 32.26], [-0.92, 9.12, 30.74], [-2.69, 8.01, 30.93], [0.17, 8.29, 29.44], [-2.08, 10.02, 29.23], [-3.65, 8.73, 29.22], [-0.68, 3.92, 52.96], [0.95, 5.17, 53.18], [-4.87, 9.71, 52.5], [1.91, 4.42, 51.42], [0.16, 3.26, 51.3], [-5.0, 9.81, 49.93], [0.95, 5.17, 49.53], [-0.75, 3.96, 49.35], [2.34, 4.08, 48.12], [0.67, 2.85, 48.0], [-1.44, 4.53, 47.53], [-0.24, 3.54, 46.2], [1.5, 4.74, 46.2], [-1.44, 4.53, 44.87], [0.67, 2.85, 44.4], [2.34, 4.08, 44.27], [-0.75, 3.96, 43.03], [0.92, 5.19, 42.9], [-5.03, 9.8, 42.44], [1.84, 4.51, 41.11], [0.1, 3.3, 41.11], [-5.02, 9.81, 39.78], [0.92, 5.19, 39.31], [-0.75, 3.96, 39.19], [2.34, 4.08, 37.94], [0.67, 2.85, 37.82], [-1.44, 4.53, 37.35], [-0.24, 3.54, 36.02], [1.5, 4.74, 36.02], [-1.44, 4.53, 34.69], [0.67, 2.85, 34.22], [2.34, 4.08, 34.09], [-0.77, 3.95, 32.84], [0.93, 5.2, 32.75], [-4.99, 9.86, 32.29], [1.8, 4.52, 30.86], [0.11, 3.32, 30.98], [-5.05, 9.76, 29.69], [0.82, 5.25, 29.23], [-0.83, 4.07, 29.25], [-5.94, 5.49, 52.96], [-4.31, 6.74, 53.18], [-2.07, 4.99, 52.5], [-3.35, 5.99, 51.42], [-5.1, 4.83, 51.3], [-2.2, 5.09, 49.93], [-4.31, 6.75, 49.53], [-6.01, 5.53, 49.35], [-2.92, 5.65, 48.12], [-4.59, 4.43, 48.0], [-6.7, 6.1, 47.53], [-5.5, 5.12, 46.2], [-3.76, 6.31, 46.2], [-6.7, 6.1, 44.87], [-4.59, 4.43, 44.4], [-2.92, 5.65, 44.27], [-6.01, 5.54, 43.03], [-4.34, 6.77, 42.9], [-2.23, 5.08, 42.44], [-3.42, 6.08, 41.11], [-5.16, 4.88, 41.11], [-2.22, 5.1, 39.78], [-4.34, 6.77, 39.31], [-6.01, 5.53, 39.19], [-2.92, 5.65, 37.94], [-4.59, 4.43, 37.82], [-6.7, 6.1, 37.35], [-5.5, 5.12, 36.02], [-3.76, 6.31, 36.02], [-6.7, 6.1, 34.69], [-4.59, 4.43, 34.22], [-2.92, 5.65, 34.09], [-6.03, 5.51, 32.85], [-4.33, 6.76, 32.75], [-2.26, 5.05, 32.31], [-3.45, 6.07, 30.87], [-5.18, 4.85, 30.93], [-2.15, 5.18, 29.77], [-4.44, 6.81, 29.19], [-6.08, 5.56, 29.26]], "relaxed_positions_A": [[-5.92, 4.87, 7.3], [-3.81, 6.28, 8.48], [-1.19, 9.76, 8.18], [0.33, 9.09, 8.3], [-1.51, 10.34, 9.71], [-1.74, 7.3, 10.01], [0.77, 9.3, 11.28], [-5.93, 6.27, 11.32], [-4.31, 5.88, 11.32], [-1.77, 7.27, 12.64], [-1.48, 10.42, 12.96], [-3.85, 6.15, 14.28], [-1.31, 9.4, 14.28], [0.32, 9.02, 14.28], [-1.48, 10.42, 15.59], [-1.77, 7.27, 15.91], [0.77, 9.29, 17.23], [-5.93, 6.25, 17.23], [-4.3, 5.87, 17.23], [-1.77, 7.27, 18.54], [-1.48, 10.42, 18.86], [-3.85, 6.15, 20.18], [-1.31, 9.4, 20.18], [0.32, 9.02, 20.18], [-1.48, 10.42, 21.5], [-1.77, 7.27, 21.82], [0.76, 9.31, 23.09], [-5.88, 6.33, 23.18], [-4.29, 5.83, 23.1], [-1.68, 7.32, 24.43], [-1.98, 10.44, 24.99], [-3.63, 6.31, 26.14], [-1.17, 9.99, 26.35], [0.37, 9.72, 25.87], [-5.92, 5.28, 27.07], [2.73, 4.87, 7.3], [4.84, 6.28, 8.48], [2.55, 3.47, 8.18], [-4.0, 9.09, 8.3], [2.23, 4.04, 9.71], [-6.07, 7.3, 10.01], [-3.56, 9.3, 11.28], [2.72, 6.27, 11.32], [4.34, 5.88, 11.32], [-6.1, 7.27, 12.64], [2.26, 4.13, 12.96], [-3.26, 12.44, 14.28], [-5.64, 9.4, 14.28], [-4.01, 9.02, 14.28], [2.26, 4.13, 15.59], [-6.1, 7.27, 15.91], [-3.56, 9.29, 17.23], [2.72, 6.25, 17.23], [4.35, 5.87, 17.23], [-6.1, 7.27, 18.54], [2.26, 4.13, 18.86], [-3.26, 12.44, 20.18], [-5.64, 9.4, 20.18], [-4.01, 9.02, 20.18], [2.26, 4.13, 21.5], [-6.1, 7.27, 21.82], [-3.68, 9.31, 23.24], [2.73, 6.31, 23.17], [4.36, 6.01, 23.22], [-5.87, 7.43, 24.42], [2.6, 4.18, 25.27], [4.5, 6.3, 26.28], [2.75, 3.72, 26.93], [-3.82, 8.92, 27.05], [2.04, 7.05, 27.31], [-1.59, 4.87, 7.3], [0.51, 6.28, 8.48], [-1.78, 3.47, 8.18], [-0.26, 2.8, 8.3], [-2.09, 4.04, 9.71], [2.58, 7.3, 10.01], [0.18, 3.01, 11.28], [-1.6, 6.27, 11.32], [0.02, 5.88, 11.32], [2.55, 7.27, 12.64], [-2.07, 4.13, 12.96], [0.47, 6.15, 14.28], [-1.9, 3.1, 14.28], [-0.27, 2.72, 14.28], [-2.07, 4.13, 15.59], [2.55, 7.27, 15.91], [0.18, 3.0, 17.23], [-1.61, 6.25, 17.23], [0.02, 5.87, 17.23], [2.55, 7.27, 18.54], [-2.07, 4.13, 18.86], [0.47, 6.15, 20.18], [-1.9, 3.1, 20.18], [-0.27, 2.72, 20.18], [-2.07, 4.13, 21.5], [2.55, 7.27, 21.82], [0.26, 2.96, 23.12], [-1.6, 6.27, 23.12], [0.01, 5.84, 23.06], [2.44, 7.37, 24.42], [-1.98, 4.08, 24.72], [0.41, 6.0, 25.8], [-1.69, 3.16, 26.06], [-0.17, 2.58, 25.85], [-1.4, 4.44, 27.18], [1.76, 7.09, 52.9], [-1.52, 2.06, 53.12], [-7.34, 6.6, 52.44], [-0.56, 1.31, 51.36], [2.6, 6.44, 51.24], [-7.47, 6.7, 49.87], [-1.52, 2.06, 49.47], [1.7, 7.14, 49.28], [-0.12, 0.97, 48.06], [3.11, 6.03, 47.94], [1.0, 7.71, 47.47], [2.21, 6.72, 46.14], [-0.97, 1.63, 46.14], [1.0, 7.71, 44.81], [3.11, 6.03, 44.34], [-0.13, 0.96, 44.21], [1.7, 7.14, 42.97], [-1.54, 2.08, 42.84], [-7.5, 6.69, 42.38], [-0.63, 1.39, 41.05], [2.55, 6.48, 41.05], [-7.49, 6.7, 39.72], [-1.54, 2.08, 39.25], [1.69, 7.14, 39.13], [-0.12, 0.97, 37.88], [3.11, 6.03, 37.76], [1.0, 7.71, 37.29], [2.21, 6.72, 35.96], [-0.97, 1.63, 35.96], [1.0, 7.71, 34.63], [3.11, 6.03, 34.16], [-0.13, 0.96, 34.03], [1.74, 7.13, 32.79], [-1.54, 2.08, 32.67], [-7.48, 6.71, 32.22], [-0.62, 1.37, 30.75], [2.61, 6.45, 30.87], [-7.47, 6.68, 29.49], [-1.63, 2.23, 29.24], [1.67, 7.21, 29.07], [-3.5, 8.67, 52.9], [-1.86, 9.92, 53.12], [0.38, 8.17, 52.44], [-0.9, 9.17, 51.36], [-2.66, 8.01, 51.24], [0.25, 8.27, 49.87], [-1.87, 9.93, 49.47], [-3.56, 8.71, 49.28], [-0.47, 8.83, 48.06], [-2.15, 7.61, 47.94], [-4.25, 9.28, 47.47], [-3.05, 8.3, 46.14], [-1.32, 9.49, 46.14], [-4.25, 9.28, 44.81], [-2.15, 7.61, 44.34], [-0.48, 8.83, 44.21], [-3.56, 8.72, 42.97], [-1.89, 9.95, 42.84], [0.22, 8.26, 42.38], [-0.98, 9.26, 41.05], [-2.71, 8.06, 41.05], [0.23, 8.27, 39.72], [-1.89, 9.94, 39.25], [-3.57, 8.71, 39.13], [-0.47, 8.83, 37.88], [-2.15, 7.61, 37.76], [-4.25, 9.28, 37.29], [-3.05, 8.3, 35.96], [-1.32, 9.49, 35.96], [-4.25, 9.28, 34.63], [-2.15, 7.61, 34.16], [-0.48, 8.83, 34.03], [-3.56, 8.72, 32.81], [-1.88, 9.93, 32.68], [0.25, 8.26, 32.17], [-0.98, 9.2, 30.79], [-2.73, 8.05, 30.89], [0.15, 8.34, 29.46], [-1.98, 9.98, 29.13], [-3.62, 8.71, 29.13], [-0.7, 3.95, 52.9], [0.94, 5.2, 53.12], [-4.88, 9.75, 52.44], [1.9, 4.46, 51.36], [0.15, 3.29, 51.24], [-5.01, 9.84, 49.87], [0.93, 5.21, 49.47], [-0.76, 3.99, 49.28], [2.33, 4.11, 48.06], [0.66, 2.89, 47.94], [-1.45, 4.56, 47.47], [-0.25, 3.58, 46.14], [1.48, 4.77, 46.14], [-1.45, 4.56, 44.81], [0.66, 2.89, 44.34], [2.33, 4.11, 44.21], [-0.76, 4.0, 42.97], [0.91, 5.23, 42.84], [-5.04, 9.83, 42.38], [1.83, 4.54, 41.05], [0.09, 3.34, 41.05], [-5.03, 9.85, 39.72], [0.91, 5.23, 39.25], [-0.76, 3.99, 39.13], [2.33, 4.11, 37.88], [0.66, 2.89, 37.76], [-1.45, 4.56, 37.29], [-0.25, 3.58, 35.96], [1.48, 4.77, 35.96], [-1.45, 4.56, 34.63], [0.66, 2.89, 34.16], [2.33, 4.11, 34.03], [-0.75, 3.98, 32.81], [0.92, 5.23, 32.66], [-5.02, 9.86, 32.22], [1.82, 4.53, 30.8], [0.13, 3.33, 30.91], [-5.02, 9.79, 29.56], [0.84, 5.26, 29.15], [-0.82, 4.1, 29.23], [-5.95, 5.52, 52.9], [-4.32, 6.77, 53.12], [-2.08, 5.03, 52.44], [-3.36, 6.03, 51.36], [-5.11, 4.87, 51.24], [-2.21, 5.12, 49.87], [-4.32, 6.78, 49.47], [-6.02, 5.57, 49.28], [-2.93, 5.69, 48.06], [-4.6, 4.46, 47.94], [-6.71, 6.13, 47.47], [-5.51, 5.15, 46.14], [-3.77, 6.35, 46.14], [-6.71, 6.14, 44.81], [-4.6, 4.46, 44.34], [-2.93, 5.68, 44.21], [-6.02, 5.57, 42.97], [-4.35, 6.8, 42.84], [-2.24, 5.11, 42.38], [-3.43, 6.11, 41.05], [-5.17, 4.91, 41.05], [-2.23, 5.13, 39.72], [-4.35, 6.8, 39.25], [-6.02, 5.57, 39.13], [-2.93, 5.69, 37.88], [-4.6, 4.46, 37.76], [-6.71, 6.13, 37.29], [-5.51, 5.15, 35.96], [-3.77, 6.35, 35.96], [-6.71, 6.14, 34.63], [-4.6, 4.46, 34.16], [-2.93, 5.68, 34.03], [-6.03, 5.57, 32.81], [-4.35, 6.8, 32.69], [-2.26, 5.1, 32.24], [-3.45, 6.11, 30.85], [-5.19, 4.9, 30.89], [-2.14, 5.25, 29.71], [-4.4, 6.81, 29.09], [-6.04, 5.58, 29.17]], "largest_force_eV_per_A": 0.041}, "notes_on_the_results": {"warnings": ["The joined cell has next to no gap in r²SCAN, so the offsets depend on how the states there are filled.", "The joined cell has rearranged, moving an atom of O in KBrO₃ by 2.9 Å, and another search could end elsewhere.", "The crystals have begun to react or mix, and the values include that. These atoms have lost at least half of their shortest bonds to their own crystal, and are bonded to the other: 1 O of KBrO₃ (from Br to Ta)."]}, "run_times": ["structure search with the learned potential PET-MAD and D3 (265 atoms): 844 s on 16 vCPUs (AMD EPYC).", "r²SCAN+rVV10 potentials and edges of a bulk crystal in our DFT code, 2 runs (5 to 16 atoms): 6 s each on 16 vCPUs (AMD EPYC).", "HSE06 band edges of a bulk crystal in our DFT code, 2 runs (5 to 16 atoms): 13 s each on 16 vCPUs (AMD EPYC).", "r²SCAN+rVV10 relaxation of a slab in our DFT code, 3 runs (105 to 265 atoms): 63 to 1,849 s each on 16 vCPUs (AMD EPYC, Intel Xeon).", "r²SCAN+rVV10 single point of a slab in our DFT code, 3 runs (105 to 265 atoms): 42 to 246 s each on 16 vCPUs (AMD EPYC, Intel Xeon)."]}